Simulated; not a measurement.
{"formula": "Cs5CoO2Te", "space_group": "P4/mmm", "property": "magnetic ground state among collinear orders", "method": {"name": "r²SCAN+rVV10", "program": "dft", "known_error": "On insulators without a U in our tests, it told rightly whether a magnet has a net moment or is an antiferromagnet in 124 of 135, missed measured ordered moments by 0.4 μB on average, and gave an order to 9 of 22 that really have none. Its competing phases and elements may have used any of our builds. Put on one zero, their energies agreed within 0.13 meV per atom in nine of ten, but about one magnetic run in fifty ended in another state."}, "notes": ["The moments are spins alone, and a site's is that within a sphere whose radius is about 0.4 of its atom's shortest bond.", "The values with spin–orbit coupling rest on a further run, with no atom moved and the spins started along c. All the others leave it out.", "Without a U, the gap in r²SCAN+rVV10 of a compound with moments on an open d shell can be several times too narrow."], "caution": "Some of these results are doubtful; see the notes after them.", "structure": {"cell": {"a": 5.917, "c": 9.473}, "sites": [["Cs", "1a", 0, 0, 0], ["Cs", "4i", 0, 0.5, 0.2779], ["Co", "1b", 0, 0, 0.5], ["O", "2g", 0, 0, 0.317], ["Te", "1c", 0.5, 0.5, 0]], "relaxed_in": "r²SCAN+rVV10", "starting_structure": "a guess, made by putting other elements into another crystal's structure, and relaxing or resizing it with learned potentials"}, "values": {"magnetic_order": "antiferromagnetic", "kind_of_order_is_decided_in_this_method": true, "net_moment_μB_per_formula_unit": 0.0, "site_moments_μB": {"Co": [1.7, -1.7], "O": [0.16, -0.16]}, "with_spin_orbit": {"sizes_of_spin_moments_μB": {"Co": 1.7, "O": 0.16}}, "without_it_on_the_same_k_points": {"sizes_of_spin_moments_μB": {"Co": 1.7, "O": 0.16}}, "list_of_orders": [{"order": "the ground state's order (spins opposed in all of the Co–Co pairs at 5.92 Å and all at 9.47 Å)", "energy_meV_per_magnetic_atom": -2.2}, {"order": "spins opposed in all of the Co–Co pairs at 5.92 Å and none at 9.47 Å", "energy_meV_per_magnetic_atom": -2.1}, {"order": "spins opposed in half of the Co–Co pairs at 5.92 Å and all at 9.47 Å", "energy_meV_per_magnetic_atom": -1.7}, {"order": "spins opposed in half of the Co–Co pairs at 5.92 Å and none at 9.47 Å", "energy_meV_per_magnetic_atom": -1.6}, {"order": "parallel spins", "energy_meV_per_magnetic_atom": 0}]}, "ground_state": {"method": "r²SCAN+rVV10", "program": "dft", "energy_above_hull_meV_per_atom": 0}, "notes_on_the_results": {"notes": ["By their coarse meshes of k-points, the list's energies can be several meV off.", "Spins are opposed in all of the Co–Co pairs at 5.92 Å and in none at 8.37 Å. The spins form alternating (111) layers, 3.8 Å apart.", "This is the lowest state found from 11 collinear starts. The list's distances and energies, per Co, are from rougher runs with fewer k-points, on the structure relaxed from parallel spins. With the two compared states relaxed and with the full k-points, this state lies 2.1 meV per Co below parallel spins. The list leaves out further states, from −0.1 up."]}}